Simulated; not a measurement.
{"formula": "Mg3HfPd4", "space_group": "I4/mmm", "property": "Bader charges", "method": {"name": "r²SCAN, with Bader's analysis of the density", "program": "our DFT code", "known_error": "In our tests on over 100 crystals, our DFT code's and VASP's mean charges of an element differed by 0.01 e in the median, and by about 0.3 e at most, in perchlorates, where our DFT code's match a calculation with all the electrons."}, "notes": ["A Bader charge is not an oxidation state: in a salt it's usually smaller, and in an alloy it also counts how the atoms share the space.", "Our own script averages the atoms' charges, and gives any maximum of the density on a bond between two like atoms of a non-metal or metalloid to those atoms.", "Electrons between the atoms, as in an electride, count as an atom's unless the density has a maximum there.", "The values leave out spin–orbit coupling."], "caution": "The crystal's structure or ground state is in some doubt; see the notes after the results.", "values": {"mean_charges_e": {"Mg": 1.58, "Hf": 1.71, "Pd": -1.62}, "mean_basin_volumes_Å3": {"Mg": 5.6, "Hf": 13.6, "Pd": 25.3}}, "structure": {"cell": {"a": 4.541, "c": 12.769}, "sites": [["Mg", "2a", 0, 0, 0], ["Mg", "4e", 0, 0, 0.245], ["Hf", "2b", 0, 0, 0.5], ["Pd", "8g", 0, 0.5, 0.1248]], "relaxed_in": "r²SCAN", "starting_structure": "a guess, made by putting other elements into another crystal's structure, and relaxing or resizing it with learned potentials"}, "ground_state": {"method": "r²SCAN", "program": "our DFT code", "energy_above_hull_meV_per_atom": 8, "magnetic_order": "none"}, "notes_on_the_results": {"notes": ["The remaining notes are on the crystal's structure and ground state.", "Learned potentials relaxed some other structures of this formula and put them higher, and DFT didn't calculate them, so one may still be lower."]}, "run_times": {"this_property": ["Our DFT code, r²SCAN single point with Bader charges (8 atoms, 800 k-points): 22 s on 4 vCPUs (AMD EPYC)."]}}